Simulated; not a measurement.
{"formula": "Ir2Te3", "space_group": "Pbcn", "property": "orbital make-up of the electronic states", "method": {"name": "r²SCAN, with Löwdin's projections of the states", "program": "our DFT code", "known_error": "In our tests on 61 crystals, our DFT code and VASP agreed within 0.05 eV on a centre and 1 point on a share nine times in ten, but another choice of orbitals often changes a share by 10 to 60% of itself, and typically moves a centre by 0.1 eV, or by 0.3 for an early metal's d and 0.7 for a metal's p."}, "notes": ["Our DFT code projects the states on free atoms' orbitals, made orthogonal by Löwdin's method, and our own script averages over energy, so counts and shares are approximate.", "A shell's centre is the mean energy of the middle 80% of its filled states, over all its element's atoms, and its marks are the means around their 10% and 90% points. Its count includes its share of the bonds, so a formally empty shell has one too.", "Energies are from the Fermi level, and states are counted down to −12 eV, or −17 for Te 5s and Te 5p. A shell may have gaps between its marks, so its centre is a mean and needn't be a level. Weight in a distant band can pull a mark far out, and the centre too.", "Densities of states are of both spins, and are converged to about 5%, except beside narrow peaks and in dips. Those at the Fermi level are averaged over about 0.1 eV, so beside a steep edge they take in its tail.", "The rest of the states lies in shells that aren't named, such as most elements' outer s, or in no orbital, as between the atoms. Most metals' empty p shells aren't projected on, so their neighbours' counts and shares take in part of that weight.", "These states are calculated without spin–orbit coupling, which would split Ir 5d and Te 5p."], "caution": "The crystal's structure or ground state is in some doubt; see the notes after the results.", "values": {"filled_shells": {"Ir 5d": {"electrons_per_atom": 8.0, "centre_eV": -3.25, "lower_mark_eV": -5.7, "upper_mark_eV": -1.6}, "Te 5s": {"electrons_per_atom": 1.8, "centre_eV": -12.52, "lower_mark_eV": -13.8, "upper_mark_eV": -8.1}, "Te 5p": {"electrons_per_atom": 4.0, "centre_eV": -4.43, "lower_mark_eV": -7.0, "upper_mark_eV": -1.4}}, "states_at_the_fermi_level_per_eV_per_atom": 0.066, "mean_states_per_eV_per_atom_in_ranges_from_the_fermi_level": {"−1.5 to 0 eV": 0.35, "−0.3 to 0 eV": 0.072, "0 to 0.3 eV": 0.19, "0 to 1.5 eV": 0.46}, "shares_at_the_fermi_level_percent": {"Ir 5d": 52, "Te 5p": 33, "Te 5s": 11, "the rest": 4}, "states_at_the_fermi_level_per_eV_per_atom_of_its_element": {"Ir 5d": 0.085, "Te 5s": 0.012, "Te 5p": 0.037}}, "structure": {"cell": {"a": 9.589, "b": 6.791, "c": 6.907}, "sites": [["Ir", "8d", 0.1084, 0.2485, 0.0308], ["Te", "4c", 0, 0.5424, 0.25], ["Te", "8d", 0.1501, 0.1104, 0.3939]], "relaxed_in": "r²SCAN", "starting_structure": "a guess, made by putting other elements into another crystal's structure, and relaxing or resizing it with learned potentials"}, "ground_state": {"method": "r²SCAN", "program": "our DFT code", "energy_above_hull_meV_per_atom": 48, "magnetic_order": "none"}, "notes_on_the_results": {"notes": ["Within 1.5 eV of the Fermi level the density of states, per eV and atom and averaged over about 0.1 eV, is highest (1.05) at the lower end of that range. Within 1.5 eV of the Fermi level it is lowest (0.050) at −0.05 eV.", "The remaining notes are on the crystal's structure and ground state.", "The ground state's bands, in r²SCAN, touch or overlap only slightly, and that functional can close a real gap.", "Spin–orbit coupling takes the ground state's density of states at the Fermi level from 0.07 to 0.10 per eV per atom."]}, "run_times": {"this_property": ["Our DFT code, r²SCAN single point with density of states (20 atoms, 120 k-points, 700-point k-mesh for the density of states): 2.1 min on 16 vCPUs (Intel Xeon)."]}}